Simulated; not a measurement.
{"formula": "Fr2Ag2TiS4", "space_group": "P4_2/mcm", "property": "relaxed structure and formation energy", "method": {"name": "r²SCAN+rVV10", "program": "dft", "known_error": "On compounds with a large volume per atom in our tests, it missed measured formation enthalpies by 0.06 eV per atom and volumes by 1.7% on average."}, "notes": ["A learned potential took the relaxation's first steps, and DFT finished it. No distortion of lower symmetry was looked for, except any that an order of spins or orbitals brings, so the crystal may be unstable against one.", "The values with spin–orbit coupling rest on a further run, with no atom moved. All the others leave it out.", "The hull is built from a list of measured and predicted phases of these elements, in the same method. Most of those were relaxed by a learned potential and then loosely by DFT, which in a few left the potential's cell as it was.", "Our list of phases has no other structure of this formula, so none was compared.", "Nearly all the compounds of Fr from which the hull is built are copies of like elements' compounds, so a missing competing phase is likelier than usual.", "Francium has no stable isotope, so this crystal is radioactive.", "r²SCAN+rVV10 puts Cu's and Ag's filled d levels too high, so such a compound's gap is typically 0.6 to 1.1 eV too narrow, and can close."], "structure": {"cell": {"a": 6.045, "c": 13.833}, "sites": [["Fr", "4i", 0.2701, 0.2701, 0], ["Ag", "4e", 0, 0.5, 0.25], ["Ti", "2b", 0, 0, 0.25], ["S", "8o", 0.2154, 0.2154, 0.3488]], "relaxed_in": "r²SCAN+rVV10", "before_relaxation": {"source": "a guess, made by putting other elements into another crystal's structure, with its cell estimated from like compounds, by learned potentials and a fit to DFT's volumes", "space_group": "P4_2/mcm", "cell": {"a": 6.104, "c": 13.961}, "sites": [["Fr", "4i", 0.2687, 0.2687, 0], ["Ag", "4e", 0, 0.5, 0.25], ["Ti", "2b", 0, 0, 0.25], ["S", "8o", 0.2148, 0.2148, 0.3499]]}}, "values": {"formation_energy_eV_per_atom": -1.165, "energy_above_hull_meV_per_atom": 0, "band_gap_eV": 1.8, "gap_is_direct": false, "least_direct_gap_eV": 2.14, "density_g_per_cm3": 5.51, "volume_Å3_per_atom": 28.08, "magnetic_order": "none", "formation_energy_with_spin_orbit_eV_per_atom": -1.166, "band_gap_with_spin_orbit_eV": 1.8, "least_direct_gap_with_spin_orbit_eV": 2.13, "dimensions_of_bonding": 3, "is_polar": false, "nearest_neighbours_Å": {"Ti–S": 2.29, "Ag–S": 2.55, "Fr–S": 3.62}, "neighbours": {"Fr": "8 S (4 at 3.62 and 4 at 3.76 Å) [FrS₈ cube]", "Ag": "4 S at 2.55 Å and 2 Ti at 3.02 Å [AgS₄ tetrahedron, angles 95 to 119°]", "Ti": "4 S at 2.29 Å and 4 Ag at 3.02 Å [TiS₄ tetrahedron]", "S": "1 Ti at 2.29 Å, 2 Ag at 2.55 Å and 4 Fr (2 at 3.62 and 2 at 3.76 Å)"}, "shortest_distances_of_other_pairs_Å": {"Fr–Fr": 3.93}, "lowest_mixture_of_other_formulas": [{"formula": "Fr2TiS3", "space_group": "Cmcm", "share_of_atoms": 0.554, "formation_energy_eV_per_atom": -1.61, "structure_is_by_analogy": true}, {"formula": "FrAg7S4", "space_group": "P4/n", "share_of_atoms": 0.381, "formation_energy_eV_per_atom": -0.306, "structure_is_by_analogy": true}, {"formula": "FrTi4S8", "space_group": "R-3m", "share_of_atoms": 0.058, "formation_energy_eV_per_atom": -1.598, "structure_is_by_analogy": true}, {"formula": "Fr4Ti3S14", "space_group": "C2/c", "share_of_atoms": 0.008, "formation_energy_eV_per_atom": -1.19, "structure_is_by_analogy": true}], "energy_above_that_mixture_meV_per_atom": -55}, "notes_on_the_results": {"notes": ["Through its 4 S, Ag shares edges with 2 Ti, and corners with 4 Ag (Ag–S–Ag 114°). Through its 4 S, Ti shares edges with 4 Ag. That count leaves out Fr.", "The formation energy is relative to bcc Fr (a calculated form, as the solid has never been made), fcc Ag, ω-Ti (lower in r²SCAN+rVV10 than its usual form) and orthorhombic S₈.", "The relaxed crystal is itself among the listed phases, one built by analogy with a form of Cs₂Ag₂TiS₄.", "No moments survive from a start with parallel spins.", "The band gap is indirect, from M to Γ. The least direct gap lies at M."]}, "run_times": {"relaxation_and_ground_state": ["The learned potential PET-MAD, first guess at the structure, which DFT may not use (18 atoms): 13 s on 4 vCPUs (Intel Xeon).", "r²SCAN+rVV10 single point, 3 runs (18 atoms): from 64 s (16 k-points) to 2.0 min (16 k-points, spin-polarised) on 4 vCPUs (Intel Xeon), summing to 4.6 min.", "r²SCAN+rVV10 relaxation (18 atoms, 16 k-points, 5 steps): 3.4 min on 4 vCPUs (Intel Xeon).", "r²SCAN+rVV10 single point with band energies (18 atoms, 18 k-points, bands at 30 k-points): 21 s on 16 vCPUs (Intel Xeon).", "r²SCAN+rVV10 single point with band energies (18 atoms, 18 k-points, bands at 11 k-points): 69 s on 4 vCPUs (Intel Xeon).", "r²SCAN+rVV10+SOC single point with band energies (18 atoms, 16 k-points, bands at 10 k-points): 2.0 min on 16 vCPUs (Intel Xeon).", "Together these used 75 vCPU-minutes."]}}